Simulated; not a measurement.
{"formula": "La2MgZn3", "space_group": "P-3m1", "property": "plasma frequency and Fermi velocity", "method": {"name": "r²SCAN", "program": "The DFT code and BoltzTraP2 26.3.1", "known_error": "In our tests on 28 metals, its plasma frequencies missed the measured ones by 13% in the median and were mostly too high, most of all in the magnets Fe and FeSn, at 1.7 and 2.6 times the measured."}, "notes": ["BoltzTraP2 interpolated the bands from 1429 irreducible k-points. The sums over the Fermi surface are at 300 K, without spin–orbit coupling. The plasma frequency is Drude's, unscreened. All electrons are taken to have one mean free path λ, which isn't calculated. Correlations that make electrons heavier are left out."], "structure": {"cell": {"a": 5.063, "c": 12.853}, "sites": [["La", "1a", 0, 0, 0], ["La", "1b", 0, 0, 0.5], ["La", "2d", "1/3", "2/3", 0.1862], ["Mg", "2d", "1/3", "2/3", 0.6595], ["Zn", "2c", 0, 0, 0.2588], ["Zn", "2d", "1/3", "2/3", 0.4197], ["Zn", "2d", "1/3", "2/3", 0.9016]], "relaxed_in": "r²SCAN", "starting_structure": "a guess, made by putting other elements into a known structure and scaling its cell"}, "values": {"plasma_frequency_eV": 2.58, "rms_fermi_velocity_1e5_m_per_s": 3.14, "resistivity_times_mean_free_path_1e-16_ohm_m2": 25.1, "lowest_plasma_frequency_eV": 2.42, "highest_plasma_frequency_eV": 2.88, "resistivity_times_mean_free_path_along_best_axis_1e-16_ohm_m2": 21.5, "resistivity_times_mean_free_path_along_worst_axis_1e-16_ohm_m2": 27.5}, "ground_state": {"method": "r²SCAN", "program": "dft", "energy_above_hull_meV_per_atom": 36, "magnetic_order": "none"}, "notes_on_the_results": {"notes": ["The plasma frequency is 2.42 eV in the ab plane and 2.88 along c, with a root mean square of 2.58. On their own k-mesh, these sums have 0.62 states per eV and atom at the Fermi level.", "The resistivity times λ is 27.5 × 10⁻¹⁶ Ω m² in the ab plane and 21.5 along c, with a harmonic mean of 25.1."]}, "run_times": {"this_property": ["r²SCAN single point with band energies (12 atoms, 192 k-points, bands at 31 k-points): 22 s on 4 vCPUs (AMD EPYC).", "r²SCAN single point with band energies, 8 runs (12 atoms, 192 k-points): from 10 s (bands at 91 k-points) to 56 s (bands at 1,429 k-points) on 16 vCPUs (AMD EPYC), summing to 3.5 min.", "BoltzTraP2, band interpolation and Boltzmann transport, 5 runs (12 atoms, 6 bands): from 2 s (31 irreducible k-points) to 12 s (1,429 irreducible k-points) on 4 vCPUs (AMD EPYC), summing to 24 s.", "Together these used 59 vCPU-minutes."]}}